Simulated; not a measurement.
{"series": "Core-level shifts of P in zinc-blende CdTe", "what_changes": "its site, its partner and the charge", "about": "These values are gathered from the members' own records, and the series may have further members that aren't given here. A pair of members is compared in the methods that have both. The methods disagree on it if two put it in opposite orders, each by more than any stated margin, and it's otherwise too close to tell if one is within that margin. Signs are counted likewise. A percentage is null where the mean size is within the margin. Agreement between methods doesn't show that they're right.", "quantities": [{"quantity": "its P 2p shift, against the line of P_Te(-1) in the same crystal, in eV", "methods_and_checks": ["Each is a ΔSCF shift in VASP, with a whole core hole, on r²SCAN's structure in a cell of 216 sites, and is positive for a higher binding energy. A small v is a vacancy. This method missed its lab check: r²SCAN's shifts of hosts' atoms were a mean 56% off those measured for the same bonds at surfaces, at interfaces and in films, mostly too large at charged defects and too small at neutral ones, and its shifts of guests were 89% off. That of Si–H in silicon had the wrong sign, and no metal's line was checked. In our tests on a few gas molecules, the frozen core of this PAW file for P made P 2p shifts about 8% larger than all-electron ΔSCF's in PySCF."], "members": [{"member": "Ag_Cd–P_Te(+2)", "note": "The P has 1 Ag at 2.33 Å and 2 Te at 2.58 Å.", "r²SCAN": 2.24, "HSE06": 2.36, "PBEsol": 1.97}, {"member": "As_Te–P_Te(+2)", "note": "The P has 1 As at 2.34 Å and 3 Cd at 2.50 to 2.60 Å.", "r²SCAN": 1.58, "HSE06": 1.63, "PBEsol": 1.42}, {"member": "Cl_Te–P_Te(0)", "note": "The P has 4 Cd at 2.47 to 2.53 Å.", "r²SCAN": 0.35, "HSE06": 0.36, "PBEsol": 0.33}, {"member": "In_Cd–P_Te(0)", "note": "The P has 1 In at 2.51 Å and 3 Cd at 2.55 Å.", "r²SCAN": 0.65, "HSE06": 0.68, "PBEsol": 0.58}, {"member": "P_Te–H_i(0)", "note": "The P has 1 H at 1.43 Å and 3 Cd at 2.54 Å.", "r²SCAN": 1.08, "HSE06": 1.1, "PBEsol": 0.9}, {"member": "P_Te–P_Te(+2), its first P", "note": "The P has 1 P at 2.21 Å and 3 Cd at 2.51 to 2.61 Å.", "r²SCAN": 1.66, "HSE06": 1.7, "PBEsol": 1.49}, {"member": "P_Te–P_Te(+2), its second P", "note": "The P has 1 P at 2.21 Å, 1 Te at 2.57 Å and 2 Cd at 2.57 to 2.73 Å.", "r²SCAN": 2.35, "HSE06": 2.41, "PBEsol": 2.08}, {"member": "P_Te–v_Te(+1)", "note": "The P has 4 Cd at 2.46 to 2.54 Å.", "r²SCAN": 0.59, "HSE06": 0.6, "PBEsol": 0.55}], "agreement": {"margin": 0.1, "all methods": {"on_each_member's_sign": {"agree": 8, "disagree": 0}, "on_each_pair's_order": {"agree": 25, "disagree": 0, "too_close_to_tell": 3}}, "HSE06 against r²SCAN": {"on_each_member's_sign": {"agree": 8, "disagree": 0}, "on_each_pair's_order": {"agree": 25, "disagree": 0, "too_close_to_tell": 3}, "mean_difference": 0.0425, "mean_absolute_difference_as_percent_of_the_mean_size": 3.2, "mean_absolute_difference_in_changes_between_members_as_percent_of_their_mean_size": 4.3}, "PBEsol against r²SCAN": {"on_each_member's_sign": {"agree": 8, "disagree": 0}, "on_each_pair's_order": {"agree": 26, "disagree": 0, "too_close_to_tell": 2}, "mean_difference": -0.148, "mean_absolute_difference_as_percent_of_the_mean_size": 11.2, "mean_absolute_difference_in_changes_between_members_as_percent_of_their_mean_size": 12.6}}}]}